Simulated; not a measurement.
{"material": "amorphous Si₇₅Sc₂₅ oxynitride with 40% N", "family": "silicate, aluminate and oxynitride glasses", "design": {"Al": 0, "Mg": 0, "Sr": 0, "La": 0, "Y": 0, "Sc": 25, "Ta": 0, "Ti": 0, "nitrogen": 40}, "nominal_atomic_percent": {"Si": 29.27, "Sc": 9.76, "O": 36.59, "N": 24.39}, "method": "One small cell of this glass, which a learned potential quenched from the melt. r²SCAN in the DFT code relaxed the atoms without spin, in a cell whose volume the potential had set, and HSE06 was run on the result. A gap lies between a cell's highest filled and lowest empty levels at Γ, so tail and defect states count. The formation energy is from the elements' crystals and O₂ and N₂ molecules, with no correction. The quench is many orders of magnitude faster than any real melt's, and the glass has no hydrogen or pores, so a deposited film may be denser or lighter. This composition may crystallise, unmix or lose nitrogen when it is really melted.", "check_against_measurements": "None of these values has been checked against measurements.", "atoms_in_the_cell": {"N": 20, "O": 30, "Sc": 8, "Si": 24}, "shows_crystalline_order": false, "formation_energy_ev_per_atom": -2.274, "r2scan_gap_ev": 3.135, "hse06_gap_ev": 4.273, "relaxation": {"converged": true, "steps": 13, "energy_change_ev": -0.224, "largest_force_left_ev_per_angstrom": 0.033}, "structure_from_the_learned_potential": {"cubic_cell_side_angstrom": 10.052, "positions_angstrom": {"N": [[6.9, 6.214, 8.05], [7.414, 1.22, 9.095], [0.704, 4.342, 6.245], [0.791, 2.41, 4.622], [5.936, 3.306, 7.647], [9.693, 2.337, 1.097], [7.091, 0.654, 1.794], [5.819, 0.609, 6.745], [2.618, 6.533, 5.989], [4.914, 2.357, 3.23], [5.116, 9.774, 4.234], [9.235, 9.474, 7.908], [3.117, 8.988, 0.059], [3.113, 7.615, 3.528], [5.351, 7.408, 5.541], [7.615, 9.03, 5.607], [6.539, 6.294, 0.757], [4.207, 7.545, 8.089], [2.88, 4.544, 4.009], [7.982, 6.459, 3.343]], "O": [[3.214, 3.099, 6.214], [5.485, 5.073, 3.069], [1.248, 7.694, 8.551], [0.722, 6.23, 4.157], [7.551, 4.745, 5.913], [3.779, 1.999, 8.233], [0.055, 9.369, 0.333], [9.403, 7.408, 6.217], [3.416, 0.211, 2.181], [2.563, 9.603, 7.402], [8.943, 7.095, 9.424], [3.666, 4.542, 8.816], [7.2, 1.488, 4.365], [3.047, 6.304, 0.577], [8.301, 1.903, 6.963], [1.471, 4.026, 10.003], [0.784, 0.036, 2.96], [0.249, 1.928, 8.655], [8.362, 4.548, 10.029], [2.195, 1.543, 0.364], [4.829, 5.127, 6.689], [2.781, 0.784, 4.594], [5.611, 7.626, 2.719], [0.298, 9.905, 5.474], [3.69, 3.919, 1.427], [9.655, 4.722, 2.3], [6.18, 8.961, 9.637], [4.929, 1.084, 0.248], [0.268, 7.332, 1.961], [7.456, 3.277, 2.305]], "Sc": [[0.839, 6.225, 6.86], [4.793, 7.367, 0.187], [3.629, 0.947, 6.633], [7.544, 6.838, 5.302], [9.259, 0.451, 1.727], [9.162, 3.299, 5.616], [6.162, 8.46, 7.595], [1.917, 8.391, 1.902]], "Si": [[9.864, 8.389, 9.13], [2.784, 8.47, 8.505], [6.515, 6.252, 2.442], [6.642, 1.954, 2.834], [6.429, 0.423, 0.24], [1.907, 3.613, 5.243], [6.499, 0.196, 5.186], [6.675, 1.805, 7.638], [9.202, 9.04, 6.229], [0.927, 2.483, 0.018], [1.093, 0.785, 4.379], [4.709, 8.055, 4.035], [4.075, 0.863, 3.51], [2.937, 4.724, 0.222], [4.224, 4.016, 2.974], [8.967, 1.08, 8.317], [7.685, 6.018, 9.601], [4.145, 3.485, 7.663], [3.431, 0.541, 0.542], [4.171, 6.666, 6.574], [8.767, 3.729, 1.372], [6.445, 4.855, 7.136], [2.395, 6.257, 4.306], [9.646, 6.231, 2.911]]}}, "structure_relaxed_by_dft": {"cubic_cell_side_angstrom": 10.052, "positions_angstrom": {"N": [[6.75, 6.253, 8.193], [7.371, 1.234, 9.073], [0.657, 4.396, 6.185], [0.772, 2.414, 4.63], [5.959, 3.372, 7.615], [9.671, 2.297, 1.021], [7.086, 0.663, 1.767], [5.827, 0.65, 6.703], [2.579, 6.562, 5.963], [4.926, 2.337, 3.226], [5.141, 9.78, 4.211], [9.133, 9.453, 7.843], [3.062, 8.951, 0.123], [3.315, 7.514, 3.492], [5.293, 7.521, 5.759], [7.633, 9.075, 5.491], [6.487, 6.382, 0.865], [4.045, 7.54, 8.134], [2.915, 4.505, 4.042], [8.169, 6.207, 3.28]], "O": [[3.14, 3.12, 6.295], [5.487, 5.026, 3.053], [1.161, 7.732, 8.553], [0.851, 6.243, 4.01], [7.513, 4.927, 5.934], [3.891, 2.028, 8.242], [9.902, 9.451, 0.247], [9.389, 7.413, 6.096], [3.374, 0.209, 2.214], [2.521, 9.699, 7.505], [8.878, 7.093, 9.425], [3.724, 4.553, 8.867], [7.234, 1.521, 4.331], [3.023, 6.237, 0.63], [8.287, 1.956, 6.961], [1.485, 3.966, 9.917], [0.782, 0.014, 2.971], [0.249, 1.874, 8.59], [8.277, 4.576, 0.033], [2.18, 1.496, 0.322], [4.772, 5.16, 6.709], [2.792, 0.818, 4.601], [6.078, 7.501, 3.314], [0.33, 9.905, 5.475], [3.648, 3.858, 1.454], [9.876, 4.651, 2.138], [6.125, 8.969, 9.61], [4.894, 1.066, 0.304], [0.341, 7.304, 1.819], [7.534, 3.282, 2.352]], "Sc": [[0.804, 6.259, 6.834], [4.736, 7.24, 0.046], [3.617, 0.984, 6.682], [7.518, 6.934, 5.071], [9.241, 0.443, 1.743], [9.138, 3.382, 5.554], [6.172, 8.461, 7.586], [2.005, 8.305, 1.965]], "Si": [[9.753, 8.402, 9.097], [2.685, 8.519, 8.561], [6.614, 6.147, 2.514], [6.653, 1.959, 2.809], [6.397, 0.423, 0.223], [1.887, 3.61, 5.252], [6.514, 0.247, 5.159], [6.663, 1.848, 7.615], [9.188, 9.043, 6.161], [0.918, 2.43, 10.001], [1.102, 0.792, 4.37], [4.802, 8.058, 4.182], [4.079, 0.853, 3.521], [2.926, 4.666, 0.241], [4.226, 3.975, 2.981], [8.923, 1.073, 8.293], [7.602, 6.052, 9.684], [4.182, 3.529, 7.669], [3.41, 0.503, 0.579], [4.09, 6.694, 6.651], [8.808, 3.708, 1.348], [6.414, 4.951, 7.149], [2.482, 6.211, 4.285], [9.798, 6.145, 2.777]]}}, "run_times": ["a learned potential's quench at 7 K/ps in LAMMPS, 4 melts to a run, 4 runs (397 to 400 atoms): 4,417 to 4,477 s each on 4 vCPUs (AMD EPYC).", "a learned potential's quench of 6 small cells in LAMMPS (82 atoms): 309 s on 4 vCPUs (AMD EPYC).", "r²SCAN relaxation, 6 runs (82 atoms): 15 to 54 s each on 16 vCPUs (AMD EPYC, Intel Xeon).", "r²SCAN single point, 6 runs (82 atoms): 6 to 17 s each on 16 vCPUs (AMD EPYC, Intel Xeon).", "HSE06 single point, 6 runs (82 atoms): 13 to 32 s each on 16 vCPUs (AMD EPYC, Intel Xeon)."]}